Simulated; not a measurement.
{"reaction": "MoF6 + CH3CH2OH → Mo(CH3CH2O)F5 + HF", "what": "Protolysis in the gas: the CH3CH2O of CH3CH2OH takes the place of F on Mo, and that leaves with its H.", "about": "One reaction of two uncharged molecules in the gas. The first is a precursor for atomic layer or chemical vapour deposition, a fragment of one or the product of its earlier exchanges, and the other a co-reactant, etchant, by-product or radical that it may meet. Such reactions run where doses overlap, and are only analogues of those on a surface. The reaction was listed by rule, so the same pair may react faster in another way, and its molecules may never have been made. Each is taken as a monomer, though some, such as BH3 and many of Al's, dimerise. Formulas show which atoms are joined, and no multiple bonds.", "method": {"program": "PySCF 2.15.1, in Gaussian basis sets with density fitting. Elements beyond Kr have scalar-relativistic core potentials, and lighter ones no relativity.", "search": "The learned potential OrbMol-v2 searched each molecule's shapes, conformers and spins. It sought the path from random guesses with the bonds half made, and by drawing the free molecules together, and followed each saddle down on both sides. Isomers of one complex are taken to interconvert freely.", "structures": "The lowest few forms of each molecule and the lowest path's saddles were relaxed in ωB97X-D3(BJ), in def2-TZVP with def2-SVP on C and H. So were that path's intermediates, and the reactants' complex and the deepest one where the potential binds them by over 34 kJ/mol, in one whole spin. That functional also gave the harmonic vibrations (by finite differences), the dipoles, the Mayer bond orders and the Hirshfeld charges, whose free atoms are spherical, spin-restricted Hartree–Fock ones.", "energies": "Single points on those structures in def2-TZVPD, with no counterpoise correction. ωB97M-V is the main method, and each molecule has the spin that is lowest in it. Open shells are unrestricted, and so is a singlet saddle, pair's complex or molecule with a partly filled d shell, where ωB97X-D3(BJ) finds that lower. Those states were tested for stability only in that functional, from which the others start. The d⁰ molecules of Cr, Ru and Os were tested too, unless a doubt says otherwise, but are taken as open shells only where all four functionals prefer that by 8 kJ/mol or more, since exact exchange favours it. Other singlet molecules are restricted and untested. r²SCAN has no exact exchange, and usually puts barriers too low. Spin–orbit coupling is left out, but for the levels of free O, OH and halogen atoms, which are from separate first-order PBE0 runs in our DFT code.", "CCSD(T)": "On restricted Hartree–Fock orbitals with a frozen core, in def2-TZVPP, plus MP2's change on going to def2-QZVPP. It isn't extrapolated to a complete basis. Transition metals' outer s and p shells, and the d shells of Ga to Br and In to I, are correlated in these valence bases with no counterpoise correction, which overbinds their saddles and complexes (by up to 26 kJ/mol, or 39%, in a few tests in MP2).", "thermal_terms": "Ideal gases at 1 bar, of rigid rotors with unscaled harmonic vibrations, each in one conformer. The entropy of modes under about 100 cm⁻¹ is damped by Grimme's formula. All the methods share these terms.", "rates": "Transition-state theory from the free reactants over each saddle, with Eckart's tunnelling. That is in series with their meeting, as hard spheres 5 Å across, and with the products' parting, by detailed balance with such a meeting (or for a single product, with its falling apart at kT/h). They're forward rates, in the limit of high pressure, with any complex in a steady state. An error of 10 kJ/mol changes one eightfold at 300 °C. The shared entropies' error can be tenfold too, and isn't in the spread."}, "known_errors": ["Against measurements on small molecules, ωB97M-V missed three of our five marks. Its reaction enthalpies are off by 7 kJ/mol on average (8%) in 27 cases with no transition metal, which passed, and by 20 (24%) in 14 with one, which missed. Its 16 rates of abstraction are off threefold on average, which passed. Its 12 other rates are off twentyfold, and their changes between like cases by 106%, which missed. The worst are its only two of transition metals: Ti(NMe2)4 with NH3 is ten million times too slow, for no known reason, and Fe(CO)4 with H2, which changes spin, 20,000 times too fast. Its 20 activation energies are off by 7 kJ/mol (42%), which missed. In that order CCSD(T), which lacks that Ti case, is off by 6%, 16%, elevenfold, eightfold and 21%. Four more cases have no calculated rate. Nearly all the rates are of silanes and germanes, and none is of Mo, W, Ru, Rh or Ir, nor of an exchange between centres, a silylation, an addition to an oxo or a transfer of O.", "In 47 random cases with a rate, most of them small, a separate search from other random starts gave one over ten times higher in 1 (2%), by 300,000 times, and over ten times lower in 2.", "DFT refines only the potential's lowest saddle for a stage, unless that fails. "], "molecules": {"MoF6": {"spin": "singlet", "reacting_bonds": ["Mo–F 1.82 Å, order 0.97"], "charges_e": ["Mo +1.15"], "dipole_D": 0.0, "symmetry_number": 24}, "CH3CH2OH": {"spin": "singlet", "reacting_bonds": ["H–O 0.96 Å, order 0.98"], "dipole_D": 1.66, "symmetry_number": 1}, "Mo(CH3CH2O)F5": {"spin": "singlet", "reacting_bonds": ["Mo–O 1.79 Å, order 1.18"], "charges_e": ["Mo +1.08"], "dipole_D": 5.24, "symmetry_number": 1}, "HF": {"spin": "singlet", "reacting_bonds": ["H–F 0.93 Å, order 0.97"], "dipole_D": 1.9, "symmetry_number": 1}}, "reaction_enthalpy_at_298_K_kJ_mol": {"ωB97M-V": -34.7, "PW6B95-D3(BJ)": -43.0, "PBE0-D3(BJ)": -40.4, "r²SCAN-D4": -33.0, "CCSD(T)": -52.4, "range": "19.4 kJ/mol, 48% of their mean size", "signs": "agree"}, "of_which_zero_point_kJ_mol": -5.5, "reaction_entropy_at_298_K_J_mol_K": -2.0, "ωB97M-V_reaction_free_energy_at_1_bar_kJ_mol": {"100 °C": -33.4, "200 °C": -32.5, "300 °C": -31.7, "400 °C": -30.9}, "paths": [{"whole_spin": "singlet", "tries": 176, "path": "The lowest found. A lower one may exist.", "stages": [{"saddle_between": "the reactants' complex and the products' complex, by descents on the potential, whose saddle is like this one", "imaginary_mode_cm-1": "444i", "enthalpy_over_the_free_reactants_at_298_K_kJ_mol": {"ωB97M-V": 37.1, "PW6B95-D3(BJ)": 35.4, "PBE0-D3(BJ)": 36.8, "r²SCAN-D4": 24.8, "CCSD(T)": 32.4, "range": "12.3 kJ/mol, 37% of their mean size", "signs": "agree"}, "of_which_zero_point_kJ_mol": -0.2, "entropy_at_298_K_J_mol_K": -171.1, "parting": ["Mo–F 2.23 Å, order 0.48", "H–O 1.27 Å, order 0.36"], "forming": ["Mo–O 2.01 Å, order 0.77", "H–F 1.09 Å, order 0.58"], "charge_on_the_first_reactants_atoms_e": -0.09, "structure_Å": "Mo 0.00 0.00 0.00; F -1.82 -0.06 -0.14; F -0.10 -1.36 -1.23; F -0.49 1.10 -1.88; F 0.05 1.75 0.49; F -0.44 -0.32 1.75; F 1.41 -1.01 0.62; C 3.30 0.60 -2.75; H 4.15 0.00 -3.12; H 3.68 1.57 -2.41; H 2.61 0.76 -3.59; C 2.62 -0.15 -1.62; H 2.21 -1.12 -1.95; H 3.30 -0.33 -0.78; O 1.54 0.66 -1.12; H 0.60 1.08 -1.87"}]}], "rates": {"°C": [100, 200, 300, 400], "log10_rate_constant_cm3_per_molecule_and_s": {"ωB97M-V": [-20.5, -19.3, -18.5, -17.9], "PW6B95-D3(BJ)": [-20.3, -19.1, -18.3, -17.8], "PBE0-D3(BJ)": [-20.5, -19.3, -18.5, -17.9], "r²SCAN-D4": [-18.8, -18.0, -17.4, -16.9], "CCSD(T)": [-19.9, -18.8, -18.1, -17.5], "range": [1.7, 1.3, 1.1, 1.0]}, "ωB97M-V_log10_chance_per_collision": [-11.1, -9.9, -9.1, -8.6], "ωB97M-V_limited_at_300_°C_by": "a saddle", "ωB97M-V_tunnelling_factor_at_the_highest_saddle": [1.1, 1.1, 1.1, 1.0]}, "run_times": ["search over shapes, conformers and spins, with the learned potential OrbMol-v2, 4 runs (2 to 14 atoms): 12 to 53 s each on 4 vCPUs (AMD EPYC, Intel Xeon).", "ωB97X-D3(BJ) relaxations and vibrations, and single points in four functionals, in PySCF, 2 runs (7 to 14 atoms): 222 to 1,636 s each on 8 vCPUs (AMD EPYC, Intel Xeon).", "ωB97X-D3(BJ) relaxations and vibrations, and single points in four functionals, in PySCF, 2 runs (2 to 9 atoms): 10 to 112 s each on 4 vCPUs (AMD EPYC, Intel Xeon).", "search for a reaction's path, with the learned potential OrbMol-v2, 2 runs (16 atoms): 419 to 424 s each on 16 vCPUs (AMD EPYC).", "ωB97X-D3(BJ) saddle search and vibrations, and single points in four functionals, in PySCF (16 atoms): 984 s on 16 vCPUs (AMD EPYC).", "CCSD(T) in a triple-zeta basis, and MP2 in that and a quadruple-zeta one, in PySCF, 2 runs (14 to 16 atoms): 7,914 to 8,044 s each on 32 vCPUs (AMD EPYC, Intel Xeon).", "CCSD(T) in a triple-zeta basis, and MP2 in that and a quadruple-zeta one, in PySCF (7 atoms): 585 s on 16 vCPUs (AMD EPYC).", "CCSD(T) in a triple-zeta basis, and MP2 in that and a quadruple-zeta one, in PySCF, 2 runs (2 to 9 atoms): 4 to 73 s each on 4 vCPUs (AMD EPYC, Intel Xeon)."]}